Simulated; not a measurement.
{"formula": "Ba4Al3Sn", "space_group": "Pmm2", "property": "Bader charges", "method": {"name": "r²SCAN, with Bader's analysis of the density", "program": "our DFT code", "known_error": "In our tests on over 100 crystals, our DFT code's and VASP's mean charges of an element differed by 0.01 e in the median, and by about 0.3 e at most, in perchlorates, where our DFT code's match a calculation with all the electrons."}, "notes": ["Sites are numbered by element in the order of the structure's list, and are given only where an element's atoms differ by 0.05 e or more.", "A Bader charge is not an oxidation state: in a salt it's usually smaller, and in an alloy it also counts how the atoms share the space.", "Our own script averages the atoms' charges, and gives any maximum of the density on a bond between two like atoms of a non-metal or metalloid to those atoms.", "Electrons between the atoms, as in an electride, count as an atom's unless the density has a maximum there.", "The values leave out spin–orbit coupling."], "caution": "The crystal's structure or ground state is in some doubt; see the notes after the results.", "values": {"mean_charges_e": {"Ba": 1.13, "Al": -0.9, "Sn": -1.81}, "charges_of_unlike_sites_e": {"Ba1": 1.16, "Ba2": 1.11, "Ba3": 1.12, "Ba4": 1.12, "Al1": -1.09, "Al2": -0.51, "Al3": -1.09}, "mean_basin_volumes_Å3": {"Ba": 34.7, "Al": 40.6, "Sn": 50.4}}, "structure": {"cell": {"a": 4.638, "b": 5.233, "c": 12.805}, "sites": [["Ba", "1a", 0, 0, 0], ["Ba", "1b", 0, 0.5, 0.5035], ["Ba", "1c", 0.5, 0, 0.2822], ["Ba", "1d", 0.5, 0.5, 0.7835], ["Al", "1a", 0, 0, 0.6956], ["Al", "1b", 0, 0.5, 0.2052], ["Al", "1c", 0.5, 0, 0.5923], ["Sn", "1d", 0.5, 0.5, 0.0765]], "relaxed_in": "r²SCAN", "starting_structure": "a guess, made by putting other elements into a known structure and scaling its cell"}, "ground_state": {"method": "r²SCAN", "program": "our DFT code", "energy_above_hull_meV_per_atom": 105, "magnetic_order": "ferromagnetic", "kind_of_order_is_decided_in_this_method": false}, "notes_on_the_results": {"notes": ["The remaining notes are on the crystal's structure and ground state.", "The magnetic order is undecided, since the lowest states are too close to rank with confidence. DFT often gives a metal weak moments that the real one lacks, so this one's may not be real."]}, "run_times": {"this_property": ["Our DFT code, r²SCAN single point with Bader charges (8 atoms, 288 k-points, spin-polarised): 51 s on 16 vCPUs (AMD EPYC)."]}}